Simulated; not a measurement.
{"material": "I-42d CuAlSe₂(110) on P2₁/m PbTi₃O₇(100)", "family": "junctions of semiconductors and insulators", "design": {"substrate": "PbTi3O7", "film": "CuAlSe2", "fit": 1}, "method": "One abrupt interface between two stoichiometric slabs in vacuum, at 0 K, with the film strained to the substrate. Indices are on the axes of each space group's standard setting. Each crystal was relaxed beforehand in r²SCAN+rVV10 in VASP. The learned potential PET-MAD ranked its faces and endings, and with D3 chose the arrangement, and but for magnetic metals and some other magnets set the film's thinning and inner displacements and each slab's far face, which DFT holds as they are. r²SCAN+rVV10 in our DFT code (PAW, 480 eV, dipole correction) relaxed up to 6 Å on each side of the interface, and the same atoms of each slab alone, for up to three pairs of endings. The values are those of the pair with the highest work of separation less the cost of its two cuts, which is the potential's less what the bare slabs gain in DFT. Band edges are those of the unstrained bulk crystals in HSE06, plus any spin–orbit shift from r²SCAN in VASP, lined up by the atoms' potentials in each slab's middle, and followed to the interface along any field there.", "check_against_measurements": {"summary": "The valence offsets were compared with published measurements on 103 pairs, whatever face was measured, and the conduction offsets on 40, many of them derived from measured gaps. They were 0.91 and 0.93 eV off (root mean square). Half of the valence offsets were within 0.38 eV, but 19 missed by over 1 eV, and the worst by 3.9 eV. Sorted afterwards, those with a face that is said to be made neutral by a partly filled plane, or with a warning of a field, did no better than predicting no change, and those with a gap of over 6 eV were about 1.2 eV off. The work and the dipole are unchecked. About a fifth of the library was added after this comparison: most of its magnets, ordered alloys and semimetals, every crystal of over 24 atoms, and those with Pr, Nd or a noble gas.", "properties": {"valence offset": {"bar": "missed, with a mean error in a change of 0.92 eV, against a bar of 0.35 and 1.76 for predicting no change", "least_change_taken_as_resolved": "0.95 eV"}, "conduction offset": {"bar": "missed, with a mean error in a change of 0.70 eV, against a bar of 0.35 and 1.42 for predicting no change", "least_change_taken_as_resolved": "0.95 eV"}}}, "known_limit": "Our DFT code often warns that a k-mesh, which is shifted off Γ, lacks the crystal's symmetry. For 107 bulk crystals with that warning, the HSE06 gaps were within 0.1 eV of VASP's. Its effect on the slabs is untested.", "warnings": ["Nothing tests how far the two crystals would react in time, or whether this interface could be grown. Other faces, endings or oxygen contents can give very different values."], "caution": "Some of these results are doubtful; see the notes after them.", "substrate": {"formula": "PbTi3O7", "space_group": "P2_1/m", "lattice_lengths_A": [6.585, 3.808, 10.722], "face": "(100)", "cells_in_the_ending": 1, "outer_planes_before_relaxing": "PbO, O at 1.0 Å, TiO₂ at 1.6 Å, Ti at 2.0 Å (the cut goes through a plane of Pb₂O, and leaves it partly filled, with PbO)", "on_the_relaxed_bare_face": "each element's outermost atom lies at a depth of 0.0 Å for Pb, 0.3 Å for O and 1.8 Å for Ti", "hse06_gap_eV": 3.29, "r2scan_rvv10_gap_without_spin_orbit_coupling_eV": 2.32, "spin_orbit_coupling_included": true, "bare_ionisation_energy_eV": 5.72, "bare_electron_affinity_eV": 2.44}, "film": {"formula": "CuAlSe2", "space_group": "I-42d", "lattice_lengths_A": [5.575, 5.575, 11.013], "face": "(110)", "cells_in_the_ending": 1, "outer_planes_before_relaxing": "CuAlSe₂, CuAlSe₂ at 2.0 Å", "on_the_relaxed_bare_face": "each element's outermost atom lies at a depth of 0.0 Å for Se, 1.1 Å for Al and 1.1 Å for Cu", "note": "The lattice lengths are the unstrained crystal's, and the bare levels the strained film's.", "hse06_gap_eV": 2.31, "r2scan_rvv10_gap_without_spin_orbit_coupling_eV": 1.52, "spin_orbit_coupling_included": true, "bare_ionisation_energy_eV": 5.92, "bare_electron_affinity_eV": 3.61}, "fit": "2 cells of CuAlSe₂(110) on 2 of PbTi₃O₇(100), with [1-10] along [010], in 81.7 Å² and 228 atoms; the film is strained by −2.6% and −3.4% in the plane and +2.5% along its normal", "values": {"valence_offset_eV": 0.99, "conduction_offset_eV": 0.02, "work_of_separation_J_per_m2": 0.92, "shortest_distance_across_A": 1.73, "interface_dipole_eV": 1.19, "alignment": "between types I and II, as the two conduction edges are nearly level"}, "standard_errors": {}, "definitions": {"valence_offset_eV": "The film's valence edge less the substrate's.", "conduction_offset_eV": "The film's conduction edge less the substrate's.", "work_of_separation_J_per_m2": "The energy to part the interface into two relaxed slabs, with the film still strained.", "shortest_distance_across_A": "The shortest distance between an atom of the substrate and one of the film.", "interface_dipole_eV": "How far joining raises the film's levels against the substrate's, from where a common vacuum level puts them."}, "search": ["the learned potential PET-MAD, with D3's dispersion, relaxed 32 placings, and has a work of separation of 0.94 J/m² for this one", "PbTi₃O₇ ends, before relaxing and in one cell of its face, in PbO, O at 1.0 Å, TiO₂ at 1.6 Å, Ti at 2.0 Å (the cut goes through a plane of Pb₂O, and leaves it partly filled, with PbO)", "CuAlSe₂ ends, before relaxing and in one cell of its face, in CuAlSe₂, CuAlSe₂ at 2.0 Å"], "other_endings": [], "bonding": "shortest distance across 1.73 Å (Al–O, the film's atom first); contacts within 1.17 times their covalent radii and 0.7 Å of both atoms' shortest: Al–O 1.2 per nm² at 1.73 Å, Cu–O 1.2 per nm² at 1.89 Å, Se–Pb 2.4 per nm² at 2.87–3.00 Å, Se–Ti 1.2 per nm² at 3.02 Å", "structure": {"cell_A": [[7.616, 0.0, 0.0], [0.0, 10.722, 0.0], [0.0, 0.0, 57.6]], "symbols": "Pb O O O Ti O Ti O O Ti O O Ti O O Ti O Ti O O O Pb Pb O O O Ti O Ti O O Ti O O Ti O O Ti O Ti O O O Pb Pb O O O Ti O Ti O O Ti O O Ti O O Ti O Ti O O O Pb Pb O O O Ti O Ti O O Ti O O Ti O O Ti O Ti O O O Pb Pb O O O Ti O Ti O O Ti O O Ti O O Ti O Ti O O O Pb Pb O O O Ti O Ti O O Ti O O Ti O O Ti O Ti O O O Pb Se Cu Al Se Se Cu Al Se Se Cu Al Se Se Cu Al Se Se Cu Al Se Se Cu Al Se Se Cu Al Se Se Cu Al Se Se Cu Al Se Se Cu Al Se Se Cu Al Se Se Cu Al Se Se Cu Al Se Se Cu Al Se Se Cu Al Se Se Cu Al Se Se Cu Al Se Se Cu Al Se Se Cu Al Se Se Cu Al Se Se Cu Al Se Se Cu Al Se Se Cu Al Se Se Cu Al Se", "substrate_atoms": 132, "positions_from_the_learned_potential_A": [[2.68, 4.62, 6.94], [1.06, 6.36, 7.28], [0.9, 3.63, 7.94], [2.85, 0.63, 8.5], [2.87, 9.65, 8.74], [0.97, 9.14, 8.38], [0.98, 7.16, 8.83], [2.88, 7.55, 9.2], [0.95, 5.49, 9.82], [0.92, 3.53, 9.76], [2.83, 3.2, 9.91], [0.94, 1.58, 10.26], [2.84, 1.29, 10.4], [2.86, 9.93, 10.58], [0.96, 7.81, 11.13], [2.87, 8.14, 11.45], [2.86, 6.2, 11.78], [0.96, 5.78, 11.76], [0.94, 3.97, 11.79], [2.85, 1.45, 12.26], [2.86, 8.66, 13.12], [0.95, 0.26, 13.37], [2.86, 3.49, 13.46], [0.95, 5.81, 13.7], [0.95, 2.31, 14.49], [2.86, 10.49, 15.04], [2.86, 8.67, 15.06], [0.95, 8.26, 15.08], [0.95, 6.25, 15.41], [2.86, 6.67, 15.74], [0.95, 4.53, 16.24], [0.95, 2.54, 16.33], [2.86, 2.22, 16.5], [0.95, 0.59, 16.84], [2.86, 0.27, 17.0], [2.86, 9.01, 17.1], [0.95, 6.86, 17.6], [2.86, 7.28, 17.93], [2.86, 5.27, 18.26], [0.95, 4.86, 18.28], [0.95, 3.04, 18.3], [2.86, 0.5, 18.84], [2.86, 7.72, 19.64], [0.95, 10.04, 19.88], [2.86, 2.55, 19.97], [0.95, 4.88, 20.22], [0.95, 1.35, 21.01], [2.84, 9.55, 21.59], [2.86, 7.75, 21.58], [0.95, 7.35, 21.59], [0.95, 5.4, 21.89], [2.86, 5.75, 22.21], [0.96, 3.59, 22.73], [0.98, 1.51, 22.84], [2.85, 1.24, 23.0], [0.95, 10.36, 23.46], [2.86, 9.98, 23.62], [2.86, 8.05, 23.63], [0.98, 5.92, 24.11], [2.86, 6.35, 24.54], [2.86, 4.34, 24.87], [0.94, 3.9, 24.57], [0.96, 2.14, 24.78], [2.85, 10.31, 25.42], [2.83, 6.78, 26.26], [0.95, 0.48, 26.38], [6.48, 4.62, 6.94], [4.87, 6.36, 7.28], [4.71, 3.63, 7.94], [6.66, 0.63, 8.5], [6.68, 9.65, 8.74], [4.77, 9.14, 8.38], [4.79, 7.16, 8.83], [6.69, 7.55, 9.2], [4.76, 5.49, 9.82], [4.73, 3.53, 9.76], [6.64, 3.2, 9.91], [4.74, 1.58, 10.26], [6.65, 1.29, 10.4], [6.67, 9.93, 10.58], [4.77, 7.81, 11.13], [6.67, 8.14, 11.45], [6.67, 6.2, 11.78], [4.77, 5.78, 11.76], [4.75, 3.97, 11.79], [6.65, 1.45, 12.26], [6.66, 8.66, 13.12], [4.76, 0.26, 13.37], [6.66, 3.49, 13.46], [4.76, 5.81, 13.7], [4.76, 2.31, 14.49], [6.66, 10.49, 15.04], [6.66, 8.67, 15.06], [4.76, 8.26, 15.08], [4.76, 6.25, 15.41], [6.66, 6.67, 15.74], [4.76, 4.53, 16.24], [4.76, 2.54, 16.33], [6.66, 2.22, 16.5], [4.76, 0.59, 16.84], [6.66, 0.27, 17.0], [6.66, 9.01, 17.1], [4.76, 6.86, 17.6], [6.66, 7.28, 17.93], [6.66, 5.27, 18.26], [4.76, 4.86, 18.28], [4.76, 3.04, 18.3], [6.66, 0.5, 18.84], [6.66, 7.72, 19.64], [4.76, 10.04, 19.88], [6.66, 2.55, 19.97], [4.76, 4.88, 20.22], [4.75, 1.35, 21.02], [6.66, 9.57, 21.57], [6.67, 7.77, 21.59], [4.76, 7.35, 21.59], [4.77, 5.41, 21.88], [6.66, 5.74, 22.19], [4.76, 3.59, 22.73], [4.79, 1.51, 22.85], [6.66, 1.25, 23.0], [4.75, 10.36, 23.44], [6.66, 9.98, 23.63], [6.67, 8.08, 23.59], [4.74, 5.94, 24.14], [6.67, 6.36, 24.54], [6.67, 4.32, 24.84], [4.77, 3.9, 24.55], [4.75, 2.15, 24.82], [6.64, 10.34, 25.41], [6.73, 6.76, 26.17], [4.73, 0.43, 26.46], [2.95, 6.26, 50.66], [4.7, 5.27, 49.54], [1.15, 5.37, 49.59], [2.92, 0.98, 50.23], [4.68, 8.85, 48.18], [2.85, 7.16, 48.46], [2.84, 2.18, 48.2], [1.05, 8.81, 48.1], [2.9, 0.87, 46.18], [0.99, 4.79, 46.17], [4.82, 4.81, 46.16], [2.91, 6.21, 46.18], [0.99, 8.89, 44.16], [2.9, 2.11, 44.15], [2.89, 7.5, 44.15], [4.8, 8.89, 44.14], [2.9, 6.21, 42.14], [4.8, 4.79, 42.12], [0.99, 4.82, 42.13], [2.89, 0.85, 42.12], [4.8, 8.89, 40.12], [2.9, 7.47, 40.11], [2.89, 2.14, 40.11], [0.99, 8.89, 40.09], [2.9, 0.85, 38.1], [0.99, 4.79, 38.08], [4.8, 4.82, 38.08], [2.89, 6.21, 38.07], [0.99, 8.89, 36.08], [2.9, 2.11, 36.07], [2.89, 7.5, 36.06], [4.8, 8.89, 36.05], [2.9, 6.21, 34.06], [4.8, 4.79, 34.04], [0.99, 4.82, 34.04], [2.89, 0.85, 34.03], [4.8, 8.86, 32.07], [2.9, 7.4, 31.95], [2.91, 2.14, 32.04], [1.02, 8.88, 32.05], [2.94, 0.83, 30.05], [0.91, 4.59, 29.83], [4.69, 4.89, 30.02], [2.76, 6.19, 29.92], [0.95, 8.75, 28.13], [6.67, 7.24, 27.98], [2.93, 7.5, 27.82], [4.86, 8.74, 28.07], [6.76, 0.9, 50.66], [0.89, 10.63, 49.54], [4.96, 0.0, 49.59], [6.72, 6.34, 50.23], [0.88, 3.49, 48.18], [6.66, 1.79, 48.46], [6.65, 7.55, 48.2], [4.85, 3.45, 48.1], [6.71, 6.23, 46.18], [4.79, 10.15, 46.17], [1.02, 10.17, 46.16], [6.71, 0.85, 46.18], [4.8, 3.53, 44.16], [6.71, 7.47, 44.15], [6.7, 2.14, 44.15], [0.99, 3.53, 44.14], [6.7, 0.85, 42.14], [0.99, 10.15, 42.12], [4.8, 10.18, 42.13], [6.7, 6.21, 42.12], [0.99, 3.53, 40.12], [6.71, 2.11, 40.11], [6.7, 7.5, 40.11], [4.8, 3.53, 40.09], [6.7, 6.21, 38.1], [4.8, 10.15, 38.08], [0.99, 10.18, 38.08], [6.7, 0.85, 38.07], [4.8, 3.53, 36.08], [6.71, 7.47, 36.07], [6.7, 2.14, 36.06], [0.99, 3.53, 36.05], [6.7, 0.85, 34.06], [0.99, 10.15, 34.04], [4.8, 10.18, 34.04], [6.7, 6.21, 34.03], [0.99, 3.52, 32.03], [6.69, 2.07, 31.97], [6.73, 7.5, 32.03], [4.81, 3.53, 32.0], [6.7, 6.15, 30.07], [4.75, 10.0, 30.0], [1.02, 10.13, 30.02], [6.69, 0.81, 29.92], [4.94, 3.72, 27.95], [2.94, 2.6, 28.54], [6.98, 2.85, 28.75], [1.15, 3.72, 27.6]], "relaxed_positions_A": [[2.68, 4.62, 6.94], [1.06, 6.36, 7.28], [0.9, 3.63, 7.94], [2.85, 0.63, 8.5], [2.87, 9.65, 8.74], [0.97, 9.14, 8.38], [0.98, 7.16, 8.83], [2.88, 7.55, 9.2], [0.95, 5.49, 9.82], [0.92, 3.53, 9.76], [2.83, 3.2, 9.91], [0.94, 1.58, 10.26], [2.84, 1.29, 10.4], [2.86, 9.93, 10.58], [0.96, 7.81, 11.13], [2.87, 8.14, 11.45], [2.86, 6.2, 11.78], [0.96, 5.78, 11.76], [0.94, 3.97, 11.79], [2.85, 1.45, 12.26], [2.86, 8.66, 13.12], [0.95, 0.26, 13.37], [2.86, 3.49, 13.46], [0.95, 5.81, 13.7], [0.95, 2.31, 14.49], [2.86, 10.49, 15.04], [2.86, 8.67, 15.06], [0.95, 8.26, 15.08], [0.95, 6.25, 15.41], [2.86, 6.67, 15.74], [0.95, 4.53, 16.24], [0.95, 2.54, 16.33], [2.86, 2.22, 16.5], [0.95, 0.59, 16.84], [2.86, 0.27, 17.0], [2.86, 9.01, 17.1], [0.95, 6.86, 17.6], [2.86, 7.28, 17.93], [2.86, 5.27, 18.26], [0.95, 4.86, 18.28], [0.95, 3.04, 18.3], [2.86, 0.5, 18.84], [2.86, 7.72, 19.64], [0.95, 10.04, 19.88], [2.86, 2.55, 19.97], [0.95, 4.88, 20.22], [0.95, 1.36, 21.0], [2.85, 9.55, 21.59], [2.85, 7.75, 21.59], [0.95, 7.34, 21.59], [0.95, 5.39, 21.9], [2.86, 5.74, 22.22], [0.96, 3.59, 22.73], [0.95, 1.51, 22.84], [2.85, 1.23, 22.99], [0.95, 10.36, 23.47], [2.86, 9.98, 23.62], [2.86, 8.04, 23.62], [0.98, 5.91, 24.11], [2.86, 6.34, 24.54], [2.87, 4.34, 24.86], [0.95, 3.9, 24.57], [0.97, 2.13, 24.77], [2.85, 10.3, 25.42], [2.82, 6.78, 26.25], [0.95, 0.48, 26.39], [6.48, 4.62, 6.94], [4.87, 6.36, 7.28], [4.71, 3.63, 7.94], [6.66, 0.63, 8.5], [6.68, 9.65, 8.74], [4.77, 9.14, 8.38], [4.79, 7.16, 8.83], [6.69, 7.55, 9.2], [4.76, 5.49, 9.82], [4.73, 3.53, 9.76], [6.64, 3.2, 9.91], [4.74, 1.58, 10.26], [6.65, 1.29, 10.4], [6.67, 9.93, 10.58], [4.77, 7.81, 11.13], [6.67, 8.14, 11.45], [6.67, 6.2, 11.78], [4.77, 5.78, 11.76], [4.75, 3.97, 11.79], [6.65, 1.45, 12.26], [6.66, 8.66, 13.12], [4.76, 0.26, 13.37], [6.66, 3.49, 13.46], [4.76, 5.81, 13.7], [4.76, 2.31, 14.49], [6.66, 10.49, 15.04], [6.66, 8.67, 15.06], [4.76, 8.26, 15.08], [4.76, 6.25, 15.41], [6.66, 6.67, 15.74], [4.76, 4.53, 16.24], [4.76, 2.54, 16.33], [6.66, 2.22, 16.5], [4.76, 0.59, 16.84], [6.66, 0.27, 17.0], [6.66, 9.01, 17.1], [4.76, 6.86, 17.6], [6.66, 7.28, 17.93], [6.66, 5.27, 18.26], [4.76, 4.86, 18.28], [4.76, 3.04, 18.3], [6.66, 0.5, 18.84], [6.66, 7.72, 19.64], [4.76, 10.04, 19.88], [6.66, 2.55, 19.97], [4.76, 4.88, 20.22], [4.76, 1.36, 21.01], [6.67, 9.57, 21.57], [6.67, 7.77, 21.6], [4.76, 7.34, 21.59], [4.77, 5.4, 21.89], [6.67, 5.73, 22.2], [4.76, 3.59, 22.73], [4.76, 1.5, 22.85], [6.66, 1.24, 22.98], [4.75, 10.36, 23.44], [6.66, 9.98, 23.63], [6.67, 8.07, 23.59], [4.74, 5.93, 24.14], [6.68, 6.36, 24.55], [6.67, 4.31, 24.83], [4.77, 3.89, 24.55], [4.75, 2.14, 24.81], [6.64, 10.33, 25.41], [6.73, 6.75, 26.17], [4.73, 0.41, 26.49], [2.95, 6.24, 50.68], [4.71, 5.25, 49.56], [1.16, 5.35, 49.61], [2.92, 0.96, 50.24], [4.69, 8.83, 48.19], [2.85, 7.14, 48.47], [2.85, 2.16, 48.21], [1.05, 8.79, 48.12], [2.9, 0.85, 46.19], [0.99, 4.77, 46.19], [4.83, 4.79, 46.18], [2.91, 6.19, 46.2], [0.99, 8.87, 44.18], [2.9, 2.09, 44.17], [2.9, 7.48, 44.17], [4.81, 8.87, 44.15], [2.9, 6.19, 42.16], [4.8, 4.77, 42.14], [0.99, 4.8, 42.14], [2.9, 0.83, 42.13], [4.8, 8.87, 40.14], [2.9, 7.45, 40.12], [2.9, 2.12, 40.12], [1.0, 8.87, 40.11], [2.9, 0.83, 38.12], [1.0, 4.77, 38.1], [4.8, 4.8, 38.1], [2.9, 6.19, 38.09], [0.99, 8.87, 36.09], [2.9, 2.09, 36.08], [2.9, 7.48, 36.08], [4.81, 8.87, 36.07], [2.9, 6.19, 34.07], [4.8, 4.77, 34.05], [0.99, 4.8, 34.06], [2.9, 0.83, 34.05], [4.8, 8.84, 32.07], [2.89, 7.4, 31.98], [2.91, 2.12, 32.06], [1.01, 8.87, 32.06], [2.93, 0.82, 30.05], [0.96, 4.57, 29.83], [4.68, 4.88, 30.01], [2.76, 6.19, 29.92], [0.92, 8.75, 28.12], [6.67, 7.24, 27.99], [2.91, 7.51, 27.82], [4.85, 8.74, 28.09], [6.76, 0.88, 50.68], [0.9, 10.61, 49.56], [4.96, -0.02, 49.61], [6.73, 6.32, 50.24], [0.88, 3.47, 48.19], [6.66, 1.77, 48.47], [6.66, 7.52, 48.21], [4.86, 3.43, 48.12], [6.71, 6.21, 46.19], [4.8, 10.13, 46.19], [1.02, 10.15, 46.18], [6.72, 0.82, 46.2], [4.8, 3.51, 44.18], [6.71, 7.45, 44.17], [6.71, 2.12, 44.17], [1.0, 3.51, 44.15], [6.71, 0.83, 42.16], [1.0, 10.13, 42.14], [4.8, 10.16, 42.14], [6.7, 6.19, 42.13], [0.99, 3.51, 40.14], [6.71, 2.09, 40.12], [6.71, 7.48, 40.12], [4.81, 3.51, 40.11], [6.71, 6.19, 38.12], [4.8, 10.13, 38.1], [0.99, 10.16, 38.1], [6.7, 0.83, 38.09], [4.8, 3.51, 36.09], [6.71, 7.45, 36.08], [6.71, 2.12, 36.08], [1.0, 3.51, 36.07], [6.71, 0.83, 34.07], [1.0, 10.13, 34.05], [4.8, 10.16, 34.06], [6.7, 6.19, 34.05], [0.99, 3.5, 32.04], [6.68, 2.06, 32.0], [6.73, 7.46, 32.03], [4.8, 3.53, 32.01], [6.72, 6.11, 30.06], [4.77, 10.04, 30.02], [1.01, 10.11, 30.03], [6.7, 0.82, 29.93], [4.91, 3.71, 27.94], [2.88, 2.61, 28.56], [6.96, 2.87, 28.77], [1.12, 3.75, 27.58]], "largest_force_eV_per_A": 0.015}, "notes_on_the_results": {"warnings": ["PbTi₃O₇'s bare levels, and so the dipole, are those of its partly filled plane, and may be far from a real surface's. So may the line-up, where the crystals hardly bond.", "The joined cell has rearranged, moving an atom of Pb in PbTi₃O₇ by 2.1 Å, and another search could end elsewhere."]}, "run_times": ["structure search with the learned potential PET-MAD and D3 (228 atoms): 643 s on 16 vCPUs (Intel Xeon).", "r²SCAN+rVV10 potentials and edges of a bulk crystal in our DFT code, 2 runs (8 to 22 atoms): 7 to 18 s each on 16 vCPUs (AMD EPYC).", "HSE06 band edges of a bulk crystal in our DFT code (22 atoms): 10 s on 60 vCPUs (AMD EPYC).", "HSE06 band edges of a bulk crystal in our DFT code (8 atoms): 10 s on 16 vCPUs (AMD EPYC).", "r²SCAN+rVV10 relaxation of a slab in our DFT code, 3 runs (96 to 228 atoms): 140 to 1,452 s each on 16 vCPUs (Intel Xeon).", "r²SCAN+rVV10 single point of a slab in our DFT code, 3 runs (96 to 228 atoms): 117 to 713 s each on 16 vCPUs (Intel Xeon)."]}